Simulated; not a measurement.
{"formula": "In2Po3", "space_group": "Imm2", "property": "relaxed structure and formation energy", "method": {"name": "r²SCAN+rVV10", "program": "our DFT code", "known_error": "On compounds with a large volume per atom in our tests, it missed measured formation enthalpies by 0.06 eV per atom and volumes by 1.7% on average."}, "notes": ["A learned potential took the relaxation's first steps, and DFT finished it. No distortion of lower symmetry was looked for, except any that an order of spins or orbitals brings, so the crystal may be unstable against one.", "The hull is built from a list of measured and predicted phases of these elements, in the same method. Most of those were relaxed by a learned potential and then loosely by DFT, which in a few left the potential's cell as it was.", "Without spin–orbit coupling, which lowers free atoms of Tl, Pb, Bi and Po, the cohesive energy is too high.", "The density takes Po's mass number as 209.", "A label such as Po1 counts that element's sites, in the structure's order.", "Nearly all the compounds of Po from which the hull is built are copies of like elements' compounds, so a missing competing phase is likelier than usual.", "Polonium has no stable isotope, so this crystal is radioactive."], "caution": "Some of these results are doubtful; see the notes after them.", "values": {"formation_energy_eV_per_atom": -0.253, "energy_above_hull_meV_per_atom": 8, "cohesive_energy_eV_per_atom": 2.78, "band_gap_eV": 0.0, "states_at_fermi_level_per_eV_per_atom": 0.015, "unenhanced_sommerfeld_coefficient_mJ_per_K2_per_mol_of_atoms": 0.03, "density_g_per_cm3": 7.4, "volume_Å3_per_atom": 38.43, "magnetic_order": "none", "formation_energy_with_spin_orbit_eV_per_atom": -0.196, "band_gap_with_spin_orbit_eV": 0.0, "states_at_fermi_level_with_spin_orbit_per_eV_per_atom": null, "dimensions_of_bonding": 3, "is_polar": true, "nearest_neighbours_Å": {"In–Po": 2.84}, "neighbours": {"In": "4 Po (1 at 2.84, 1 at 2.92 and 2 at 2.95 Å) [tetrahedron, angles 99 to 114°]", "Po1": "2 In at 2.84 Å (100° apart)", "Po2": "3 In (1 at 2.92 and 2 at 2.95 Å)"}, "shortest_distances_of_other_pairs_Å": {"Po–Po": 3.9}, "lowest_mixture_of_other_formulas": [{"formula": "In7Po10", "space_group": "R32", "share_of_atoms": 0.907, "formation_energy_eV_per_atom": -0.267, "structure_is_by_analogy": true}, {"formula": "In2Po5", "space_group": "C2/m", "share_of_atoms": 0.093, "formation_energy_eV_per_atom": -0.21, "structure_is_by_analogy": true}], "energy_above_that_mixture_meV_per_atom": 8}, "structure": {"cell": {"a": 4.491, "b": 13.484, "c": 6.347}, "sites": [["In", "4d", 0, 0.161, 0], ["Po", "2a", 0, 0, 0.288], ["Po", "4d", 0, 0.3554, 0.201]], "relaxed_in": "r²SCAN+rVV10", "before_relaxation": {"source": "a guess, made by putting other elements into another crystal's structure, with its cell estimated from like compounds, by learned potentials and a fit to DFT's volumes", "space_group": "Imm2", "cell": {"a": 4.533, "b": 13.538, "c": 6.455}, "sites": [["In", "4d", 0, 0.1613, 0], ["Po", "2a", 0, 0, 0.2869], ["Po", "4d", 0, 0.3546, 0.2069]]}}, "notes_on_the_results": {"notes": ["The values with spin–orbit coupling rest on a further run, with no atom moved. All the others leave it out. In our tests on six compounds, our DFT code and VASP differed by 0.01 eV per atom on average in the coupling's effect on the formation energy. The states vary steeply with energy near the Fermi level, so their average can be far from the density at that level itself.", "The states at the Fermi level are averaged over about 0.1 eV. The mesh of k-points doesn't resolve so few, so they and the Sommerfeld coefficient are only rough.", "The formation energy is relative to fcc In and simple cubic Po.", "Another structure of this formula, one built by analogy with a form of Al₂Te₃, in space group P2_1/c, lies 4 meV per atom above the crystal, which counts as a tie, and has nearly the same volume.", "The relaxed crystal is itself among the listed phases, one built by analogy with a form of In₂Te₃.", "No moments survive from a start with parallel spins.", "It has no gap, as the valence and conduction bands overlap, by at least 0.03 eV.", "With spin–orbit coupling it has no gap, as the valence and conduction bands overlap by at least 0.07 eV. Without it there is none, as they overlap by at least 0.03 eV. The two overlaps come from different k-points, so a change in them needn't all be the coupling's.", "Its bands, in r²SCAN+rVV10, touch or overlap only slightly, and that functional can close a real gap."]}, "run_times": {"relaxation_and_ground_state": ["The learned potential PET-MAD, first guess at the structure, which DFT may not use (5 atoms): 8 s on 4 vCPUs (AMD EPYC).", "Our DFT code, r²SCAN+rVV10 single point, 3 runs (5 atoms): from 19 s (200 k-points, light settings) to 53 s (48 k-points, spin-polarised) on 4 vCPUs (Intel Xeon), summing to 1.8 min.", "Our DFT code, r²SCAN+rVV10 relaxation, 2 runs (5 atoms): 42 s (480 k-points, 6 steps) and 2.1 min (192 k-points, 16 steps) on 16 vCPUs.", "Our DFT code, r²SCAN+rVV10 single point with band energies, 2 runs (5 atoms, 240 k-points): 36 s (bands at 220 k-points) and 47 s (bands at 639 k-points) on 16 vCPUs (Intel Xeon).", "Our DFT code, r²SCAN+rVV10 single point with band energies, 2 runs (5 atoms, 240 k-points): 44 s (bands at 29 k-points) and 53 s (bands at 10 k-points) on 4 vCPUs (Intel Xeon).", "Our DFT code, r²SCAN+rVV10 single point with density of states (5 atoms, 135 k-points, 1,080-point k-mesh for the density of states): 15 s on 16 vCPUs (Intel Xeon).", "Our DFT code, r²SCAN+rVV10+SOC single point with density of states (5 atoms, 135 k-points, 1,080-point k-mesh for the density of states): 2.0 min on 16 vCPUs (Intel Xeon).", "Our DFT code, r²SCAN+rVV10+SOC single point with band energies, 2 runs (5 atoms, 135 k-points): 31 s (bands at 9 k-points) and 2.1 min (with a search for the band edges over many further k-points) on 16 vCPUs (Intel Xeon).", "Together these used 2.7 vCPU-hours."]}}